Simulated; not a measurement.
{"formula": "La9AlGe3S21", "space_group": "R3", "property": "orbital make-up of the electronic states", "method": {"name": "r²SCAN, with Löwdin's projections of the states", "program": "our DFT code", "known_error": "In our tests on 61 crystals, our DFT code and VASP agreed within 0.05 eV on a centre and 1 point on a share nine times in ten, but another choice of orbitals often changes a share by 10 to 60% of itself, and typically moves a centre by 0.1 eV, or by 0.3 for an early metal's d and 0.7 for a metal's p."}, "notes": ["Our DFT code projects the states on free atoms' orbitals, made orthogonal by Löwdin's method, and our own script averages over energy, so counts and shares are approximate.", "A shell's centre is the mean energy of the middle 80% of its filled states, over all its element's atoms, and its marks are the means around their 10% and 90% points. Its count includes its share of the bonds, so a formally empty shell has one too.", "Energies are from the valence-band top, and states are counted down to −12 eV, or −17 for La 5d, Al 3p, Ge 4s, Ge 4p and S 3p. A shell may have gaps between its marks, so its centre is a mean and needn't be a level. Weight in a distant band can pull a mark far out, and the centre too.", "The shares of the highest filled and the lowest empty state are means over any states that are degenerate with them. Those within 0.3 eV can differ, since a flatter band nearby can outweigh that state.", "The rest of the states lies in shells that aren't named, such as most elements' outer s, or in no orbital, as between the atoms. Most metals' empty p shells aren't projected on, so their neighbours' counts and shares take in part of that weight.", "The d shell of La is wide enough to take in part of the neighbours' states, so its weight in the filled states can be too high.", "The f shell of La is empty in the free atom, so its count is mixed in from other states, and its weight in the filled states depends much on the projection.", "r²SCAN puts the empty f levels of La too low, so their share of the lowest empty states can be too high.", "The remaining notes are on the crystal's structure and ground state.", "The gap in r²SCAN is typically 20 to 30% too narrow, by our tests."], "values": {"filled_shells": {"La 5d": {"electrons_per_atom": 1.7, "centre_eV": null, "lower_mark_eV": null, "upper_mark_eV": -0.9}, "La 4f": {"electrons_per_atom": 0.2, "centre_eV": -1.32, "lower_mark_eV": -4.3, "upper_mark_eV": -0.4}, "Al 3p": {"electrons_per_atom": 1.7, "centre_eV": null, "lower_mark_eV": null, "upper_mark_eV": -2.1}, "Ge 4s": {"electrons_per_atom": 1.2, "centre_eV": -9.89, "lower_mark_eV": -13.7, "upper_mark_eV": -6.5}, "Ge 4p": {"electrons_per_atom": 2.2, "centre_eV": null, "lower_mark_eV": null, "upper_mark_eV": -2.7}, "S 3p": {"electrons_per_atom": 4.7, "centre_eV": -1.94, "lower_mark_eV": -4.4, "upper_mark_eV": -0.6}}, "shares_within_0.3_eV_of_the_valence_band_top_percent": {"S 3p": 89, "La 5d": 4, "La 4f": 3, "the rest": 3}, "shares_within_0.3_eV_of_the_conduction_band_bottom_percent": {"La 5d": 43, "S 3p": 17, "La 4f": 16, "Ge 4s": 12, "Ge 4p": 1, "the rest": 10}, "shares_of_the_highest_filled_state_percent": {"S 3p": 93, "La 4f": 2, "La 5d": 2, "the rest": 3}, "shares_of_the_lowest_empty_state_percent": {"La 5d": 72, "La 4f": 10, "S 3p": 3, "Ge 4p": 3, "Ge 4s": 1, "the rest": 11}}, "structure": {"cell": {"a": 17.906, "c": 17.609}, "sites": [["La", "9b", 0.0298, 0.8331, 0], ["La", "9b", 0.0339, 0.8474, 0.6644], ["La", "9b", 0.037, 0.8365, 0.3262], ["La", "9b", 0.1674, 0.4682, 0.4936], ["La", "9b", 0.1697, 0.4671, 0.165], ["La", "9b", 0.1799, 0.4802, 0.8321], ["Al", "3a", 0, 0, 0.4073], ["Al", "3a", 0, 0, 0.9073], ["Ge", "9b", 0.0003, 0.3302, 0.0242], ["Ge", "9b", 0.0043, 0.6695, 0.5243], ["S", "9b", 0.006, 0.3368, 0.9005], ["S", "9b", 0.0078, 0.6683, 0.4005], ["S", "9b", 0.0141, 0.4555, 0.4067], ["S", "9b", 0.0214, 0.8945, 0.8296], ["S", "9b", 0.022, 0.8966, 0.4819], ["S", "9b", 0.0243, 0.4553, 0.0733], ["S", "9b", 0.0257, 0.8791, 0.1589], ["S", "9b", 0.0258, 0.4602, 0.7409], ["S", "9b", 0.1211, 0.7698, 0.9081], ["S", "9b", 0.124, 0.0186, 0.9825], ["S", "9b", 0.1239, 0.7624, 0.2389], ["S", "9b", 0.1256, 0.7748, 0.574], ["S", "9b", 0.128, 0.0248, 0.3294], ["S", "9b", 0.1475, 0.0259, 0.658]], "relaxed_in": "r²SCAN", "starting_structure": "a guess, made by putting other elements into another crystal's structure, and relaxing or resizing it with learned potentials"}, "ground_state": {"method": "r²SCAN", "program": "our DFT code", "energy_above_hull_meV_per_atom": 0, "magnetic_order": "none"}, "notes_on_the_results": {"notes": ["Part of La 5d lies far down, among the s bands, which pull its lower mark down to −11.6 eV, and can pull its centre too, which comes out at −3.25 eV, so neither is given as a value.", "Part of Al 3p lies far down, among the s bands, which pull its lower mark down to −13.2 eV, and can pull its centre too, which comes out at −6.45 eV, so neither is given as a value.", "Part of Ge 4p lies far down, among the s bands, which pull its lower mark down to −12.2 eV, and can pull its centre too, which comes out at −6.34 eV, so neither is given as a value."]}, "run_times": {"this_property": ["Our DFT code, r²SCAN single point with density of states (68 atoms, 3×3×3 k-mesh, 5×5×5 k-mesh for the density of states): 17 min on 16 vCPUs (Intel Xeon)."]}}